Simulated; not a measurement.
{"material": "Fd-3m Si(100) on P2₁2₁2₁ As₂O₅(100)", "family": "junctions of semiconductors and insulators", "design": {"substrate": "As2O5", "film": "Si", "fit": 1}, "method": "One abrupt interface between two stoichiometric slabs in vacuum, at 0 K, with the film strained to the substrate. Indices are on the axes of each space group's standard setting. Each crystal was relaxed beforehand in r²SCAN+rVV10 in VASP. The learned potential PET-MAD ranked its faces and endings, and with D3 chose the arrangement, and but for magnetic metals and some other magnets set the film's thinning and inner displacements and each slab's far face, which DFT holds as they are. r²SCAN+rVV10 in our DFT code (PAW, 480 eV, dipole correction) relaxed up to 6 Å on each side of the interface, and the same atoms of each slab alone, for up to three pairs of endings. The values are those of the pair with the highest work of separation less the cost of its two cuts, which is the potential's less what the bare slabs gain in DFT. Band edges are those of the unstrained bulk crystals in HSE06, plus any spin–orbit shift from r²SCAN in VASP, lined up by the atoms' potentials in each slab's middle, and followed to the interface along any field there.", "check_against_measurements": {"summary": "The valence offsets were compared with published measurements on 103 pairs, whatever face was measured, and the conduction offsets on 40, many of them derived from measured gaps. They were 0.91 and 0.93 eV off (root mean square). Half of the valence offsets were within 0.38 eV, but 19 missed by over 1 eV, and the worst by 3.9 eV. Sorted afterwards, those with a face that is said to be made neutral by a partly filled plane, or with a warning of a field, did no better than predicting no change, and those with a gap of over 6 eV were about 1.2 eV off. The work and the dipole are unchecked. About a fifth of the library was added after this comparison: most of its magnets, ordered alloys and semimetals, every crystal of over 24 atoms, and those with Pr, Nd or a noble gas.", "properties": {"valence offset": {"bar": "missed, with a mean error in a change of 0.92 eV, against a bar of 0.35 and 1.76 for predicting no change", "least_change_taken_as_resolved": "0.95 eV"}, "conduction offset": {"bar": "missed, with a mean error in a change of 0.70 eV, against a bar of 0.35 and 1.42 for predicting no change", "least_change_taken_as_resolved": "0.95 eV"}}}, "known_limit": "Our DFT code often warns that a k-mesh, which is shifted off Γ, lacks the crystal's symmetry. For 107 bulk crystals with that warning, the HSE06 gaps were within 0.1 eV of VASP's. Its effect on the slabs is untested.", "warnings": ["Only those faces of As₂O₅ that have small cells were tried, so it may have one of lower energy.", "Nothing tests how far the two crystals would react in time, or whether this interface could be grown. Other faces, endings or oxygen contents can give very different values."], "caution": "Some of these results are doubtful; see the notes after them.", "substrate": {"formula": "As2O5", "space_group": "P2_12_12_1", "lattice_lengths_A": [4.635, 8.477, 8.655], "face": "(100)", "cells_in_the_ending": 1, "outer_planes_before_relaxing": "O, O₂ at 0.8 Å, As₂O at 1.2 Å, O at 1.4 Å (the cut goes through a plane of As₂O₃, and leaves it partly filled, with As₂O₂)", "on_the_relaxed_bare_face": "each element's outermost atom lies at a depth of 0.0 Å for O and 1.2 Å for As", "hse06_gap_eV": 3.79, "r2scan_rvv10_gap_without_spin_orbit_coupling_eV": 2.52, "spin_orbit_coupling_included": true, "bare_ionisation_energy_eV": 9.81, "bare_electron_affinity_eV": 6.02}, "film": {"formula": "Si", "space_group": "Fd-3m", "lattice_lengths_A": [5.431, 5.431, 5.431], "face": "(100)", "cells_in_the_ending": 1, "outer_planes_before_relaxing": "Si, Si at 1.4 Å, Si at 2.7 Å", "note": "The lattice lengths are the unstrained crystal's, and the bare levels the strained film's.", "hse06_gap_eV": 1.12, "r2scan_rvv10_gap_without_spin_orbit_coupling_eV": 0.72, "spin_orbit_coupling_included": false, "bare_ionisation_energy_eV": 5.22, "bare_electron_affinity_eV": 4.11}, "fit": "5 cells of Si(100) on 1 of As₂O₅(100), with [031] along [010], in 73.4 Å² and 207 atoms; the film is strained by +0.8% and −1.3% in the plane and +0.3% along its normal", "values": {"valence_offset_eV": 3.29, "conduction_offset_eV": 0.62, "work_of_separation_J_per_m2": 3.37, "shortest_distance_across_A": 1.56, "interface_dipole_eV": -1.3, "alignment": "staggered (type II), with the lower conduction edge in As₂O₅ and the higher valence edge in Si"}, "standard_errors": {}, "definitions": {"valence_offset_eV": "The film's valence edge less the substrate's.", "conduction_offset_eV": "The film's conduction edge less the substrate's.", "work_of_separation_J_per_m2": "The energy to part the interface into two relaxed slabs, with the film still strained.", "shortest_distance_across_A": "The shortest distance between an atom of the substrate and one of the film.", "interface_dipole_eV": "How far joining raises the film's levels against the substrate's, from where a common vacuum level puts them."}, "search": ["the learned potential PET-MAD, with D3's dispersion, relaxed 48 placings of 3 pairs of endings, and has a work of separation of 3.66 J/m² for this one", "As₂O₅ ends, before relaxing and in one cell of its face, in O, O₂ at 0.8 Å, As₂O at 1.2 Å, O at 1.4 Å (the cut goes through a plane of As₂O₃, and leaves it partly filled, with As₂O₂)", "Si ends, before relaxing and in one cell of its face, in Si, Si at 1.4 Å, Si at 2.7 Å", "the far face of Si, away from the interface, is capped with hydrogen, which the count of atoms includes"], "other_endings": ["in the same DFT with As₂O₅ ending in AsO, AsO₂ at 1.2 Å, O at 1.4 Å, O at 1.8 Å (the cut goes through a plane of As₂O₃, and leaves it partly filled, with AsO), which ranks 1.21 J/m² behind: valence offset +2.87 eV, conduction offset +0.19 eV, dipole −1.03 eV and work of separation 2.24 J/m², with a bare ionisation energy of 9.12 eV for As₂O₅ and Si–O nearest across (its joined cell's furthest atom, of O, moved 1.17 Å; less sure, for the start of a reaction or of mixing)", "in the same DFT with As₂O₅ ending in AsO, O₂ at 0.9 Å, AsO₂ at 1.3 Å, AsO₂ at 2.2 Å (the cut goes through a plane of As₂O₃, and leaves it partly filled, with AsO), which ranks 1.31 J/m² behind: valence offset +2.62 eV, conduction offset −0.05 eV, dipole −1.15 eV and work of separation 2.10 J/m², with a bare ionisation energy of 8.99 eV for As₂O₅ and Si–O nearest across (its joined cell's furthest atom, of As, moved 1.38 Å; less sure, for next to no gap in the joined cell, a rearranged joined cell and the start of a reaction or of mixing)"], "bonding": "shortest distance across 1.56 Å (Si–O, the film's atom first); contacts within 1.17 times their covalent radii and 0.7 Å of both atoms' shortest: Si–O 8.2 per nm² at 1.56–1.69 Å", "structure": {"cell_A": [[8.477, 0.0, 0.0], [0.0, 8.655, 0.0], [0.0, 0.0, 57.6]], "symbols": "O O O As As O O O O As As O O O O O O As As O O O O As As O O O O O O As As O O O O As As O O O O O O As As O O O O As As O O O O O O As As O O O O As As O O O O O O As As O O O O As As O O O O O O As As O O O O As As O O O O O O As As O O O O As As O O O Si Si Si Si Si Si Si Si Si Si Si Si Si Si Si Si Si H H Si Si Si Si Si Si Si Si Si Si Si Si Si Si Si Si Si H H Si Si Si Si Si Si Si Si Si Si Si Si Si Si Si Si Si H H Si Si Si Si Si Si Si Si Si Si Si Si Si Si Si Si Si H H Si Si Si Si Si Si Si Si Si Si Si Si Si Si Si Si Si H H", "substrate_atoms": 112, "positions_from_the_learned_potential_A": [[7.46, 2.21, 6.91], [1.59, 1.24, 7.8], [4.35, 1.17, 7.85], [5.56, 5.02, 8.17], [8.32, 1.66, 8.14], [1.89, 8.5, 8.0], [8.01, 0.11, 8.87], [4.28, 3.91, 8.77], [6.88, 4.63, 9.25], [4.47, 2.19, 9.08], [1.03, 7.98, 9.5], [4.97, 6.49, 9.13], [0.09, 2.74, 9.47], [6.08, 2.09, 9.74], [2.28, 6.63, 9.75], [8.32, 6.82, 10.08], [3.3, 2.15, 10.36], [7.14, 3.34, 10.46], [3.88, 6.78, 10.38], [1.43, 0.4, 10.74], [4.11, 8.43, 10.72], [8.43, 4.38, 11.34], [5.78, 3.91, 11.51], [8.2, 6.02, 11.59], [2.97, 0.9, 11.61], [7.52, 2.02, 11.69], [4.02, 5.79, 11.73], [6.59, 6.43, 11.95], [1.92, 2.17, 12.42], [4.45, 1.44, 12.53], [0.96, 6.45, 12.63], [5.52, 5.15, 12.75], [0.28, 1.87, 12.81], [2.69, 8.3, 12.89], [0.04, 0.21, 13.09], [4.28, 4.12, 13.57], [6.92, 4.7, 13.78], [4.52, 2.46, 13.87], [1.29, 7.8, 13.9], [5.16, 6.54, 13.96], [0.18, 2.88, 14.14], [6.15, 2.18, 14.29], [2.33, 6.5, 14.69], [8.29, 7.21, 14.84], [3.31, 2.22, 15.02], [7.19, 3.48, 15.08], [3.96, 6.78, 15.11], [1.56, 0.37, 15.2], [4.2, 8.45, 15.41], [8.44, 4.53, 15.89], [5.79, 3.96, 16.1], [8.2, 6.2, 16.19], [2.95, 0.85, 16.22], [7.55, 2.11, 16.28], [4.06, 5.78, 16.46], [6.56, 6.48, 16.61], [1.91, 2.15, 17.01], [4.42, 1.45, 17.16], [0.92, 6.44, 17.34], [5.53, 5.18, 17.4], [0.28, 1.87, 17.43], [2.68, 8.29, 17.52], [0.04, 0.21, 17.72], [4.28, 4.12, 18.21], [6.92, 4.7, 18.42], [4.52, 2.46, 18.51], [1.29, 7.8, 18.54], [5.16, 6.54, 18.59], [0.18, 2.88, 18.78], [6.15, 2.18, 18.93], [2.33, 6.5, 19.32], [8.29, 7.21, 19.47], [3.31, 2.22, 19.66], [7.19, 3.48, 19.71], [3.96, 6.78, 19.74], [1.56, 0.37, 19.83], [4.2, 8.45, 20.04], [8.44, 4.52, 20.54], [5.78, 4.01, 20.72], [8.25, 6.18, 20.79], [2.94, 0.85, 20.81], [7.51, 2.14, 21.01], [4.11, 5.92, 21.2], [6.66, 6.51, 21.33], [1.88, 2.14, 21.66], [4.41, 1.48, 21.79], [1.06, 6.4, 21.87], [5.59, 5.22, 22.02], [0.27, 1.8, 22.08], [2.72, 8.32, 22.18], [0.04, 0.12, 22.34], [4.34, 4.19, 22.92], [6.97, 4.58, 22.98], [4.46, 2.51, 23.11], [1.32, 7.71, 23.08], [5.38, 6.52, 23.45], [0.12, 2.63, 23.58], [5.98, 2.14, 23.75], [2.55, 6.48, 23.99], [0.04, 6.89, 24.08], [3.16, 2.33, 24.21], [7.16, 3.45, 24.3], [4.11, 6.92, 24.46], [1.54, 0.27, 24.46], [4.22, 8.6, 24.81], [0.05, 5.1, 26.22], [4.68, 2.27, 26.51], [0.5, 6.87, 25.76], [2.85, 1.01, 25.36], [4.45, 6.23, 26.02], [7.47, 7.72, 26.36], [2.4, 5.22, 27.32], [2.22, 1.34, 49.32], [4.07, 1.92, 48.02], [3.22, 3.65, 46.67], [1.51, 2.81, 45.3], [2.36, 1.08, 43.95], [4.05, 1.94, 42.58], [3.21, 3.68, 41.23], [1.51, 2.81, 39.86], [2.36, 1.08, 38.51], [4.05, 1.94, 37.14], [3.21, 3.68, 35.79], [1.51, 2.81, 34.42], [2.36, 1.08, 33.06], [4.04, 1.94, 31.66], [3.19, 3.65, 30.25], [1.41, 2.83, 28.87], [1.61, 0.72, 27.91], [2.5, 0.84, 50.69], [1.54, 2.64, 49.56], [3.92, 6.54, 49.32], [5.76, 7.11, 48.02], [4.91, 0.19, 46.67], [3.21, 8.0, 45.3], [4.05, 6.27, 43.95], [5.75, 7.14, 42.58], [4.9, 0.21, 41.23], [3.21, 8.0, 39.86], [4.05, 6.27, 38.51], [5.75, 7.14, 37.14], [4.9, 0.21, 35.79], [3.21, 8.0, 34.42], [4.05, 6.27, 33.06], [5.73, 7.15, 31.69], [4.86, 0.19, 30.29], [3.18, 7.96, 28.88], [3.78, 6.05, 27.52], [4.19, 6.03, 50.69], [3.24, 7.83, 49.56], [7.31, 8.27, 49.32], [0.68, 0.19, 48.02], [8.3, 1.92, 46.67], [6.6, 1.08, 45.3], [7.44, 8.0, 43.95], [0.66, 0.21, 42.58], [8.29, 1.94, 41.23], [6.6, 1.08, 39.86], [7.44, 8.0, 38.51], [0.66, 0.21, 37.14], [8.29, 1.94, 35.79], [6.6, 1.08, 34.42], [7.44, 8.0, 33.06], [0.67, 0.24, 31.71], [8.29, 1.99, 30.37], [6.61, 1.1, 29.02], [7.92, 8.26, 27.86], [7.58, 7.76, 50.69], [6.63, 0.91, 49.56], [0.53, 4.8, 49.32], [2.37, 5.38, 48.02], [1.52, 7.11, 46.67], [8.29, 6.27, 45.3], [0.66, 4.54, 43.95], [2.36, 5.41, 42.58], [1.51, 7.14, 41.23], [8.29, 6.27, 39.86], [0.66, 4.54, 38.51], [2.36, 5.41, 37.14], [1.51, 7.14, 35.79], [8.29, 6.27, 34.42], [0.66, 4.54, 33.06], [2.39, 5.36, 31.71], [1.61, 7.15, 30.45], [8.38, 6.35, 29.14], [0.84, 4.81, 27.64], [0.8, 4.3, 50.69], [8.32, 6.1, 49.56], [5.61, 3.07, 49.32], [7.46, 3.65, 48.02], [6.61, 5.38, 46.67], [4.9, 4.54, 45.3], [5.75, 2.81, 43.95], [7.44, 3.68, 42.58], [6.6, 5.41, 41.23], [4.9, 4.54, 39.86], [5.75, 2.81, 38.51], [7.44, 3.68, 37.14], [6.6, 5.41, 35.79], [4.9, 4.54, 34.42], [5.75, 2.81, 33.06], [7.43, 3.71, 31.72], [6.61, 5.43, 30.36], [4.95, 4.61, 28.94], [5.44, 2.67, 27.79], [5.89, 2.57, 50.69], [4.93, 4.37, 49.56]], "relaxed_positions_A": [[7.46, 2.21, 6.91], [1.59, 1.24, 7.8], [4.35, 1.17, 7.85], [5.56, 5.02, 8.17], [8.32, 1.66, 8.14], [1.89, 8.5, 8.0], [8.01, 0.11, 8.87], [4.28, 3.91, 8.77], [6.88, 4.63, 9.25], [4.47, 2.19, 9.08], [1.03, 7.98, 9.5], [4.97, 6.49, 9.13], [0.09, 2.74, 9.47], [6.08, 2.09, 9.74], [2.28, 6.63, 9.75], [8.32, 6.82, 10.08], [3.3, 2.15, 10.36], [7.14, 3.34, 10.46], [3.88, 6.78, 10.38], [1.43, 0.4, 10.74], [4.11, 8.43, 10.72], [8.43, 4.38, 11.34], [5.78, 3.91, 11.51], [8.2, 6.02, 11.59], [2.97, 0.9, 11.61], [7.52, 2.02, 11.69], [4.02, 5.79, 11.73], [6.59, 6.43, 11.95], [1.92, 2.17, 12.42], [4.45, 1.44, 12.53], [0.96, 6.45, 12.63], [5.52, 5.15, 12.75], [0.28, 1.87, 12.81], [2.69, 8.3, 12.89], [0.04, 0.21, 13.09], [4.28, 4.12, 13.57], [6.92, 4.7, 13.78], [4.52, 2.46, 13.87], [1.29, 7.8, 13.9], [5.16, 6.54, 13.96], [0.18, 2.88, 14.14], [6.15, 2.18, 14.29], [2.33, 6.5, 14.69], [8.29, 7.21, 14.84], [3.31, 2.22, 15.02], [7.19, 3.48, 15.08], [3.96, 6.78, 15.11], [1.56, 0.37, 15.2], [4.2, 8.45, 15.41], [8.44, 4.53, 15.89], [5.79, 3.96, 16.1], [8.2, 6.2, 16.19], [2.95, 0.85, 16.22], [7.55, 2.11, 16.28], [4.06, 5.78, 16.46], [6.56, 6.48, 16.61], [1.91, 2.15, 17.01], [4.42, 1.45, 17.16], [0.92, 6.44, 17.34], [5.53, 5.18, 17.4], [0.28, 1.87, 17.43], [2.68, 8.29, 17.52], [0.04, 0.21, 17.72], [4.28, 4.12, 18.21], [6.92, 4.7, 18.42], [4.52, 2.46, 18.51], [1.29, 7.8, 18.54], [5.16, 6.54, 18.59], [0.18, 2.88, 18.78], [6.15, 2.18, 18.93], [2.33, 6.5, 19.32], [8.29, 7.21, 19.47], [3.31, 2.22, 19.66], [7.19, 3.48, 19.71], [3.96, 6.78, 19.74], [1.56, 0.37, 19.83], [4.2, 8.45, 20.04], [8.45, 4.54, 20.51], [5.8, 4.03, 20.71], [8.26, 6.19, 20.82], [2.95, 0.85, 20.84], [7.53, 2.14, 20.99], [4.12, 5.91, 21.18], [6.67, 6.52, 21.33], [1.87, 2.15, 21.62], [4.42, 1.5, 21.74], [1.08, 6.42, 21.87], [5.6, 5.23, 22.05], [0.27, 1.79, 22.08], [2.73, 8.33, 22.18], [0.06, 0.13, 22.35], [4.36, 4.2, 22.88], [7.0, 4.58, 22.97], [4.45, 2.51, 23.08], [1.35, 7.72, 23.15], [5.36, 6.49, 23.47], [0.13, 2.64, 23.56], [6.0, 2.13, 23.68], [2.57, 6.49, 23.96], [0.05, 6.88, 24.08], [3.14, 2.32, 24.09], [7.16, 3.43, 24.29], [4.12, 6.9, 24.52], [1.58, 0.24, 24.5], [4.27, 8.56, 24.89], [-0.01, 5.05, 26.22], [4.72, 2.31, 26.39], [0.46, 6.82, 25.79], [2.9, 1.06, 25.43], [4.39, 6.14, 26.04], [7.44, 7.65, 26.38], [2.33, 5.16, 27.29], [2.1, 1.27, 49.35], [3.94, 1.84, 48.04], [3.09, 3.58, 46.69], [1.39, 2.74, 45.32], [2.23, 1.01, 43.98], [3.93, 1.87, 42.61], [3.08, 3.6, 41.25], [1.39, 2.74, 39.88], [2.23, 1.01, 38.53], [3.93, 1.87, 37.16], [3.08, 3.6, 35.81], [1.39, 2.74, 34.44], [2.23, 1.01, 33.08], [3.92, 1.87, 31.67], [3.05, 3.58, 30.27], [1.28, 2.72, 28.88], [1.48, 0.64, 27.83], [2.37, 0.76, 50.72], [1.42, 2.57, 49.58], [3.79, 6.46, 49.35], [5.64, 7.04, 48.04], [4.79, 0.12, 46.69], [3.08, 7.93, 45.32], [3.93, 6.2, 43.98], [5.63, 7.06, 42.61], [4.78, 0.14, 41.25], [3.08, 7.93, 39.88], [3.93, 6.2, 38.53], [5.63, 7.06, 37.16], [4.78, 0.14, 35.81], [3.08, 7.93, 34.44], [3.93, 6.2, 33.08], [5.61, 7.08, 31.7], [4.73, 0.12, 30.3], [3.04, 7.91, 28.89], [3.68, 6.01, 27.57], [4.07, 5.96, 50.72], [3.11, 7.76, 49.58], [7.18, 8.19, 49.35], [0.55, 0.11, 48.04], [8.18, 1.85, 46.69], [6.47, 1.01, 45.32], [7.32, 7.93, 43.98], [0.54, 0.14, 42.61], [8.17, 1.87, 41.25], [6.47, 1.01, 39.88], [7.32, 7.93, 38.53], [0.54, 0.14, 37.16], [8.17, 1.87, 35.81], [6.47, 1.01, 34.44], [7.32, 7.93, 33.08], [0.55, 0.17, 31.71], [8.15, 1.94, 30.39], [6.48, 1.01, 29.02], [7.86, 8.18, 27.91], [7.46, 7.69, 50.72], [6.5, 0.84, 49.58], [0.4, 4.73, 49.35], [2.25, 5.31, 48.04], [1.4, 7.04, 46.69], [8.17, 6.2, 45.32], [0.54, 4.47, 43.98], [2.23, 5.33, 42.61], [1.39, 7.06, 41.25], [8.17, 6.2, 39.88], [0.54, 4.47, 38.53], [2.23, 5.33, 37.16], [1.39, 7.06, 35.81], [8.17, 6.2, 34.44], [0.54, 4.47, 33.08], [2.27, 5.28, 31.73], [1.5, 7.06, 30.46], [8.26, 6.24, 29.16], [0.78, 4.73, 27.66], [0.68, 4.23, 50.72], [8.2, 6.03, 49.58], [5.49, 3.0, 49.35], [7.33, 3.57, 48.04], [6.49, 5.31, 46.69], [4.78, 4.47, 45.32], [5.62, 2.74, 43.98], [7.32, 3.6, 42.61], [6.47, 5.33, 41.25], [4.78, 4.47, 39.88], [5.62, 2.74, 38.53], [7.32, 3.6, 37.16], [6.47, 5.33, 35.81], [4.78, 4.47, 34.44], [5.62, 2.74, 33.08], [7.3, 3.63, 31.75], [6.5, 5.35, 30.39], [4.83, 4.52, 28.97], [5.38, 2.62, 27.77], [5.76, 2.5, 50.72], [4.81, 4.3, 49.58]], "largest_force_eV_per_A": 0.051}, "notes_on_the_results": {"warnings": ["The slab of As₂O₅ carries a field, by which its levels are put 0.22 eV lower at the interface than in its middle. The values are less sure for that.", "As₂O₅'s bare levels, and so the dipole, are those of its partly filled plane, and may be far from a real surface's. So may the line-up, where the crystals hardly bond.", "The joined cell has rearranged, moving an atom of O in As₂O₅ by 2.2 Å, and another search could end elsewhere.", "The crystals have begun to react or mix, and the values include that. These atoms have lost at least half of their shortest bonds to their own crystal, and are bonded to the other: 3 O of As₂O₅ (from As to Si)."]}, "run_times": ["structure search with the learned potential PET-MAD and D3 (207 atoms): 1,092 s on 16 vCPUs (AMD EPYC).", "r²SCAN+rVV10 potentials and edges of a bulk crystal in our DFT code, 2 runs (2 to 28 atoms): 5 to 23 s each on 16 vCPUs (Intel Xeon).", "HSE06 band edges of a bulk crystal in our DFT code (28 atoms): 14 s on 60 vCPUs (AMD EPYC).", "HSE06 band edges of a bulk crystal in our DFT code (2 atoms): 6 s on 16 vCPUs (Intel Xeon).", "r²SCAN+rVV10 relaxation of a slab in our DFT code, 7 runs (95 to 207 atoms): 72 to 888 s each on 16 vCPUs (AMD EPYC, Intel Xeon).", "r²SCAN+rVV10 single point of a slab in our DFT code, 7 runs (95 to 207 atoms): 45 to 1,125 s each on 16 vCPUs (AMD EPYC, Intel Xeon)."]}